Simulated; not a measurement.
{"formula": "Cd3GeO5", "space_group": "P4/nmm", "property": "Bader charges", "method": {"name": "r²SCAN, with Bader's analysis of the density", "program": "our DFT code", "known_error": "In our tests on over 100 crystals, our DFT code's and VASP's mean charges of an element differed by 0.01 e in the median, and by about 0.3 e at most, in perchlorates, where our DFT code's match a calculation with all the electrons."}, "notes": ["A Bader charge is not an oxidation state: in a salt it's usually smaller, and in an alloy it also counts how the atoms share the space.", "Our own script averages the atoms' charges, and gives any maximum of the density on a bond between two like atoms of a non-metal or metalloid to those atoms.", "The remaining notes are on the crystal's structure and ground state.", "The gap of an oxide of Zn, Cd, In or tetravalent Sn in r²SCAN is often half the real one."], "structure": {"origin_choice": 2, "cell": {"a": 6.916, "c": 5.127}, "sites": [["Cd", "2c", 0.25, 0.25, 0.4647], ["Cd", "4d", 0, 0, 0], ["Ge", "2b", 0.75, 0.25, 0.5], ["O", "2c", 0.25, 0.25, 0.881], ["O", "8i", 0.25, 0.5519, 0.2871]], "relaxed_in": "r²SCAN", "starting_structure": "a guess, made by putting other elements into another crystal's structure, and relaxing or resizing it with learned potentials"}, "values": {"mean_charges_e": {"Cd": 1.3, "Ge": 2.42, "O": -1.27}, "mean_basin_volumes_Å3": {"Cd": 15.4, "Ge": 7.9, "O": 13.7}}, "ground_state": {"method": "r²SCAN", "program": "our DFT code", "energy_above_hull_meV_per_atom": 22, "magnetic_order": "none"}, "run_times": {"this_property": ["Our DFT code, r²SCAN single point with Bader charges (18 atoms, 160 k-points): 44 s on 4 vCPUs (Intel Xeon)."]}}